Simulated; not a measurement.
{"material": "F-43m NbRuSb(110) on P-4m2 CdZnTe₂(100) [zincblende (110)]", "family": "junctions of semiconductors and insulators", "design": {"substrate": "CdZnTe2", "film": "NbRuSb", "fit": 1}, "method": "One abrupt interface between two stoichiometric slabs in vacuum, at 0 K, with the film strained to the substrate. Indices are on the axes of each space group's standard setting. Each crystal was relaxed beforehand in r²SCAN+rVV10 in VASP. The learned potential PET-MAD ranked its faces and endings, and with D3 chose the arrangement, and but for magnetic metals and some other magnets set the film's thinning and inner displacements and each slab's far face, which DFT holds as they are. r²SCAN+rVV10 in our DFT code (PAW, 480 eV, dipole correction) relaxed up to 6 Å on each side of the interface, and the same atoms of each slab alone, for up to three pairs of endings. The values are those of the pair with the highest work of separation less the cost of its two cuts, which is the potential's less what the bare slabs gain in DFT. Band edges are those of the unstrained bulk crystals in HSE06, plus any spin–orbit shift from r²SCAN in VASP, lined up by the atoms' potentials in each slab's middle, and followed to the interface along any field there.", "check_against_measurements": {"summary": "The valence offsets were compared with published measurements on 103 pairs, whatever face was measured, and the conduction offsets on 40, many of them derived from measured gaps. They were 0.91 and 0.93 eV off (root mean square). Half of the valence offsets were within 0.38 eV, but 19 missed by over 1 eV, and the worst by 3.9 eV. Sorted afterwards, those with a face that is said to be made neutral by a partly filled plane, or with a warning of a field, did no better than predicting no change, and those with a gap of over 6 eV were about 1.2 eV off. The work and the dipole are unchecked. About a fifth of the library was added after this comparison: most of its magnets, ordered alloys and semimetals, every crystal of over 24 atoms, and those with Pr, Nd or a noble gas.", "properties": {"valence offset": {"bar": "missed, with a mean error in a change of 0.92 eV, against a bar of 0.35 and 1.76 for predicting no change", "least_change_taken_as_resolved": "0.95 eV"}, "conduction offset": {"bar": "missed, with a mean error in a change of 0.70 eV, against a bar of 0.35 and 1.42 for predicting no change", "least_change_taken_as_resolved": "0.95 eV"}}}, "known_limit": "Our DFT code often warns that a k-mesh, which is shifted off Γ, lacks the crystal's symmetry. For 107 bulk crystals with that warning, the HSE06 gaps were within 0.1 eV of VASP's. Its effect on the slabs is untested.", "warnings": ["Under this face, CdZnTe₂'s ordered cell has planes with unlike shares of Cd and Zn, where a random alloy's are alike. So its bare levels and the values belong to this ordering and ending, and needn't be the alloy's.", "CdZnTe₂ is a small ordered cell, which stands for a crystal whose mixed atoms are usually disordered. Its gap and band edges may differ from a random one's by a few tenths of an eV.", "Nothing tests how far the two crystals would react in time, or whether this interface could be grown. Other faces, endings or oxygen contents can give very different values."], "substrate": {"formula": "CdZnTe2", "space_group": "P-4m2", "lattice_lengths_A": [4.431, 4.431, 6.381], "face": "(100)", "cells_in_the_ending": 1, "outer_planes_before_relaxing": "ZnTe, CdTe at 2.2 Å", "on_the_relaxed_bare_face": "each element's outermost atom lies at a depth of 0.0 Å for Te, 0.8 Å for Zn and 2.3 Å for Cd", "hse06_gap_eV": 1.53, "r2scan_rvv10_gap_without_spin_orbit_coupling_eV": 1.36, "spin_orbit_coupling_included": true, "bare_ionisation_energy_eV": 5.43, "bare_electron_affinity_eV": 3.9}, "film": {"formula": "NbRuSb", "space_group": "F-43m", "lattice_lengths_A": [6.15, 6.15, 6.15], "face": "(110)", "cells_in_the_ending": 1, "outer_planes_before_relaxing": "NbRuSb, NbRuSb at 2.2 Å", "on_the_relaxed_bare_face": "each element's outermost atom lies at a depth of 0.0 Å for Sb, 0.3 Å for Nb and 0.3 Å for Ru", "note": "The lattice lengths are the unstrained crystal's, and the bare levels the strained film's.", "hse06_gap_eV": 0.99, "r2scan_rvv10_gap_without_spin_orbit_coupling_eV": 0.56, "spin_orbit_coupling_included": true, "bare_ionisation_energy_eV": 4.74, "bare_electron_affinity_eV": 3.74}, "fit": "1 cell of NbRuSb(110) on 1 of CdZnTe₂(100), with [1-10] along [010], in 28.3 Å² and 53 atoms; the film is strained by +3.8% and +1.9% in the plane and −2.7% along its normal", "values": {"valence_offset_eV": 0.72, "conduction_offset_eV": 0.18, "work_of_separation_J_per_m2": 1.83, "shortest_distance_across_A": 2.64, "interface_dipole_eV": 0.03, "alignment": "staggered (type II), with the lower conduction edge in CdZnTe₂ and the higher valence edge in NbRuSb"}, "standard_errors": {}, "definitions": {"valence_offset_eV": "The film's valence edge less the substrate's.", "conduction_offset_eV": "The film's conduction edge less the substrate's.", "work_of_separation_J_per_m2": "The energy to part the interface into two relaxed slabs, with the film still strained.", "shortest_distance_across_A": "The shortest distance between an atom of the substrate and one of the film.", "interface_dipole_eV": "How far joining raises the film's levels against the substrate's, from where a common vacuum level puts them."}, "search": ["the learned potential PET-MAD, with D3's dispersion, relaxed 32 placings of 2 pairs of endings, and has a work of separation of 1.87 J/m² for this one", "CdZnTe₂ ends, before relaxing and in one cell of its face, in ZnTe, CdTe at 2.2 Å", "NbRuSb ends, before relaxing and in one cell of its face, in NbRuSb, NbRuSb at 2.2 Å", "CdZnTe₂'s indices are on its ordered cell's axes, and its (100) is the (110) face of its parent zincblende"], "other_endings": ["in the same DFT with CdZnTe₂ ending in CdTe, ZnTe at 2.2 Å, which ranks 0.08 J/m² behind: valence offset +0.74 eV, conduction offset +0.21 eV, dipole +0.16 eV and work of separation 1.75 J/m², with a bare ionisation energy of 5.32 eV for CdZnTe₂ and Ru–Te nearest across (its joined cell's furthest atom, of Cd, moved 0.17 Å)"], "bonding": "shortest distance across 2.64 Å (Sb–Zn, the film's atom first); contacts within 1.17 times their covalent radii and 0.7 Å of both atoms' shortest: Sb–Zn 3.5 per nm² at 2.64 Å, Ru–Te 3.5 per nm² at 2.69 Å, Nb–Zn 3.5 per nm² at 2.75 Å, Nb–Te 7.1 per nm² at 3.06 Å", "structure": {"cell_A": [[4.431, 0.0, 0.0], [0.0, 6.381, 0.0], [0.0, 0.0, 57.6]], "symbols": "Cd Te Zn Te Cd Te Zn Te Cd Te Zn Te Cd Te Zn Te Cd Te Zn Te Nb Ru Sb Nb Ru Sb Nb Ru Sb Nb Ru Sb Nb Ru Sb Nb Ru Sb Nb Ru Sb Nb Ru Sb Nb Ru Sb Nb Ru Sb Nb Ru Sb", "substrate_atoms": 20, "positions_from_the_learned_potential_A": [[4.43, 5.92, 7.79], [2.21, 4.46, 7.08], [2.21, 3.23, 9.38], [4.43, 1.75, 9.44], [0.0, 0.0, 11.64], [2.22, 4.65, 11.64], [2.22, 3.19, 13.86], [0.0, 1.73, 13.86], [0.0, 0.0, 16.08], [2.22, 4.65, 16.08], [2.22, 3.19, 18.29], [0.0, 1.73, 18.29], [0.0, 0.0, 20.51], [2.22, 4.65, 20.51], [2.22, 3.17, 22.67], [0.01, 1.72, 22.75], [0.01, 0.01, 24.95], [2.23, 4.67, 24.88], [2.23, 3.4, 27.12], [0.02, 1.72, 27.2], [2.26, 1.7, 50.25], [0.05, 0.27, 50.21], [2.26, 5.03, 50.52], [0.04, 5.04, 48.37], [2.26, 3.35, 48.32], [0.04, 1.9, 48.23], [2.26, 1.8, 46.17], [0.04, 0.2, 46.17], [2.26, 5.04, 46.22], [0.04, 5.0, 44.08], [2.26, 3.4, 44.08], [0.04, 1.86, 44.09], [2.26, 1.81, 41.97], [0.04, 0.21, 41.97], [2.26, 5.05, 41.97], [0.04, 5.0, 39.85], [2.26, 3.4, 39.85], [0.04, 1.86, 39.85], [2.26, 1.81, 37.73], [0.04, 0.21, 37.74], [2.26, 5.05, 37.74], [0.04, 5.0, 35.62], [2.26, 3.4, 35.62], [0.04, 1.86, 35.62], [2.26, 1.8, 33.54], [0.04, 0.21, 33.54], [2.26, 5.03, 33.49], [0.04, 5.01, 31.39], [2.26, 3.36, 31.37], [0.04, 1.88, 31.46], [2.26, 1.76, 29.35], [0.04, 0.25, 29.44], [2.26, 5.02, 29.23]], "relaxed_positions_A": [[4.43, 5.92, 7.79], [2.21, 4.46, 7.08], [2.21, 3.23, 9.38], [4.43, 1.75, 9.44], [0.0, 0.0, 11.64], [2.22, 4.65, 11.64], [2.22, 3.19, 13.86], [0.0, 1.73, 13.86], [0.0, 0.0, 16.08], [2.22, 4.65, 16.08], [2.22, 3.19, 18.29], [0.0, 1.73, 18.29], [0.0, 0.0, 20.51], [2.22, 4.65, 20.51], [2.22, 3.16, 22.69], [0.01, 1.71, 22.74], [0.02, 0.02, 25.0], [2.23, 4.68, 24.87], [2.24, 3.47, 27.15], [0.03, 1.74, 27.21], [2.25, 1.67, 50.26], [0.04, 0.24, 50.23], [2.25, 5.0, 50.54], [0.04, 5.0, 48.39], [2.25, 3.32, 48.34], [0.04, 1.87, 48.25], [2.25, 1.77, 46.19], [0.03, 0.17, 46.19], [2.25, 5.01, 46.24], [0.04, 4.97, 44.1], [2.25, 3.37, 44.1], [0.03, 1.83, 44.1], [2.25, 1.78, 41.98], [0.04, 0.18, 41.99], [2.25, 5.02, 41.99], [0.04, 4.97, 39.87], [2.25, 3.37, 39.87], [0.03, 1.83, 39.87], [2.25, 1.78, 37.75], [0.04, 0.18, 37.76], [2.25, 5.02, 37.76], [0.04, 4.97, 35.64], [2.25, 3.37, 35.64], [0.03, 1.83, 35.64], [2.25, 1.77, 33.54], [0.04, 0.18, 33.55], [2.25, 5.01, 33.51], [0.04, 4.99, 31.38], [2.25, 3.35, 31.38], [0.03, 1.86, 31.47], [2.25, 1.78, 29.32], [0.03, 0.25, 29.44], [2.25, 5.03, 29.28]], "largest_force_eV_per_A": 0.023}, "run_times": ["structure search with the learned potential PET-MAD and D3 (53 atoms): 88 s on 16 vCPUs (Intel Xeon).", "r²SCAN+rVV10 potentials and edges of a bulk crystal in our DFT code, 2 runs (3 to 4 atoms): 5 to 7 s each on 16 vCPUs (AMD EPYC, Intel Xeon).", "HSE06 band edges of a bulk crystal in our DFT code, 2 runs (3 to 4 atoms): 8 to 9 s each on 16 vCPUs (AMD EPYC).", "r²SCAN+rVV10 relaxation of a slab in our DFT code, 5 runs (20 to 53 atoms): 25 to 271 s each on 16 vCPUs (Intel Xeon).", "r²SCAN+rVV10 single point of a slab in our DFT code, 5 runs (20 to 53 atoms): 26 to 187 s each on 16 vCPUs (Intel Xeon)."]}